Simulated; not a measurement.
{"title": "Diffusion of Au through hexagonal VN, as an interstitial", "series": ["Au in conducting nitrides, between the sites", "Guests in hexagonal VN, between the sites"], "method": "Plane-wave PAW DFT in our DFT code, in a neutral periodic cell of the ideal crystal, of fixed size, at 0 K, with no zero-point energy or spin–orbit coupling. The learned potential PET-OMat-S 1.0 proposed starting structures, and gives none of the values. r²SCAN relaxed them with quicker settings: a 2×2×2 k-mesh, a smearing of 0.2 eV, coarser grids, larger cores for a host's late metals, and plane waves that fade out around 390 eV. r²SCAN's energies are single points at those structures, on a 6×6×6 mesh (interpolated from a coarser one) with that cutoff at 510 eV and a search for lower electronic and magnetic states, and are extrapolated from a smearing of 0.1 eV to none. PBEsol, RPBE and optB86b-vdW gave single points on the coarse mesh, with spin only where r²SCAN has moments and with those structures stretched to each one's own lattice, and take r²SCAN's correction for the mesh.", "search": "The potential found 19 forms and tried 116 paths between them. r²SCAN then made 35 relaxations, screened the saddles that could matter by single points, and made 21 climbing-image elastic bands, from bent starts. No saddle's vibrations were calculated. The search lets the guest push out a host atom that stays near, but adds no other defect to the ideal crystal. This is diffusion through the perfect lattice, while in a real film grain boundaries are often much faster.", "definitions": "The migration barrier is the highest saddle of the lowest path found on which the guest can travel without end, over the defect's lowest form. The highest saddle over the guest's own element is the solution energy plus the barrier. The guest comes from face-centred cubic Au. A relaxation volume is by how much the defect would swell the crystal at a fixed shape (which the bulk modulus also assumes), and directions are on the conventional cell's three axes.", "known_errors": "Interstitials' barriers in compounds haven't been checked against measurements. In tests, a final mesh 1.6 times as dense moved 9 barriers by 0.01 eV on average (0.4% of their size, and 0.03 eV at most), and 21 vacancies' formation energies by 0.03 eV on average (1.4% of their size, and 0.13 eV at most). Cells of twice the size moved 14 barriers by 0.09 eV on average (3.0% of their size, and 0.39 eV at most), and 12 vacancies' formation energies by 0.07 eV on average (2.3% of their size, and 0.29 eV at most). VASP in our DFT code's place moved 7 barriers by 0.01 eV on average (0.3% of their size, and 0.02 eV at most), and 4 vacancies' formation energies by 0.01 eV on average (0.3% of their size, and 0.02 eV at most). The search can miss a lower path or form. Of 53 routes that a test searched again, twice as hard and with other potentials, 4 ended with a saddle or a resting form over 0.1 eV lower, and 2 with one that much higher, by up to 23% of the barrier. ", "host": {"name": "hexagonal VN", "structure": "WC type", "space_group": "P-6m2 (187)", "r²SCAN lattice constants, Å": [2.728, 2.728, 2.633], "r²SCAN bulk modulus, GPa": 359, "supercell": "128 sites, at least 10.53 Å from their images", "formation energy, eV per atom": {"r²SCAN": -1.35, "PBEsol": -1.38, "RPBE": -0.97, "optB86b-vdW": -1.37}, "r²SCAN mean Bader charges, e": {"V": 1.49, "N": -1.49}, "r²SCAN chemical potentials, in eV from the pure elements'": {"V-rich": {"V": 0.0, "N": -2.71}, "N-rich": {"V": -2.71, "N": 0.0}}}, "values": {"migration barrier, eV": {"r²SCAN": 1.13, "PBEsol": 1.55, "RPBE": 1.17, "optB86b-vdW": 1.33}, "solution energy, eV": {"r²SCAN": 15.95, "PBEsol": 15.7, "RPBE": 14.9, "optB86b-vdW": 15.43}, "highest saddle over the guest's own element, eV": {"r²SCAN": 17.09, "PBEsol": 17.25, "RPBE": 16.07, "optB86b-vdW": 16.76}, "directions": "That barrier is for travel within the (0 0 1) plane or any equivalent.", "migration barrier in all three dimensions, eV": {"r²SCAN": 1.4, "PBEsol": 1.55, "RPBE": 1.35, "optB86b-vdW": 1.47}, "agreement": "r²SCAN, PBEsol, RPBE and optB86b-vdW put the migration barrier from 1.13 to 1.55 eV, a spread of 37% of r²SCAN's value."}, "rates": {"about": "Each is log₁₀ of a rate in s⁻¹, as ν exp(−E/kT) with that functional's energy. ν is 5.3 THz, the frequency in a sine-shaped well of the limiting hop's r²SCAN height, length and mass. That leaves out the entropy and the number of equivalent hops, which can add two or more decades, and an error of 0.1 eV is 0.75 decades at 400 °C.", "one interstitial's passages over the highest saddle": {"100 °C": {"r²SCAN": -2.6, "PBEsol": -8.2, "RPBE": -3.1, "optB86b-vdW": -5.2}, "400 °C": {"r²SCAN": 4.2, "PBEsol": 1.1, "RPBE": 3.9, "optB86b-vdW": 2.8}, "800 °C": {"r²SCAN": 7.4, "PBEsol": 5.5, "RPBE": 7.2, "optB86b-vdW": 6.5}}}, "the lowest form, in r²SCAN": {"form": "The guest is on a site of V, 0.45 Å from its centre. An atom of V (2.2 Å from the guest) lies off the sites, 1.7 Å from an atom of N.", "guest's nearest atoms' distances, Å": {"N": [2.0, 2.16, 2.25, 2.25], "V": [2.22, 2.45, 2.51, 2.52]}, "guest's Bader charge, e": 0.12, "guest's Bader volume, Å³": 13.7, "guest's moment, μB": 0.0, "relaxation volume, Å³": 26.3, "atoms around the guest (x y z from it, Å)": "N 1.34 -0.78 1.26; N 1.17 -0.69 -1.68; V -1.64 0.66 -1.35; N -1.85 -0.65 1.11; N -0.35 1.90 1.16; V -0.32 0.17 2.42; V 2.49 0.14 -0.25; V 1.11 -2.25 -0.25; N -0.32 1.97 -1.68; N -1.76 -0.95 -1.88; V 1.02 2.57 -0.25; V -1.72 -2.20 -0.27; V -0.23 0.18 -3.00; N 2.40 1.74 1.07; N -0.33 -2.97 1.06; V -1.75 2.69 -0.20; V -3.32 0.28 -0.11; N 2.39 1.75 -1.56; N -0.31 -3.01 -1.58; V 2.46 0.17 2.43; V 1.06 -2.24 2.42"}, "the highest saddle, in r²SCAN": {"on a hop in which": "an atom of V moves 1.65 Å and an atom of V moves 1.02 Å", "guest's nearest atoms' distances, Å": {"N": [2.14, 2.23, 2.24, 2.38, 2.44, 2.48], "V": [2.49, 2.58, 2.69, 2.72, 2.78]}, "guest's Bader charge, e": 0.04, "guest's Bader volume, Å³": 14.8, "guest's moment, μB": 0.0, "relaxation volume, Å³": 25.1, "atoms around the guest (x y z from it, Å)": "N -0.02 1.67 -1.35; N -1.51 -0.94 -1.34; N 1.49 -0.94 -1.38; N -0.05 1.85 1.50; N 1.79 -1.04 1.30; N -1.64 -1.00 1.57; V 0.28 -1.13 2.20; V -0.02 -0.09 -2.58; V 1.33 2.33 0.08; V -1.38 2.34 0.08; V -2.78 -0.10 0.09; V -0.57 0.41 2.70; V 2.79 -0.09 0.03; V -1.42 -2.44 0.09; V 1.42 -2.49 0.05; N 2.71 1.50 -1.25; N -2.75 1.49 -1.23; N 2.70 1.50 1.39; N -0.02 -3.23 -1.23; N -2.78 1.51 1.39"}, "path": {"about": "Energies here are r²SCAN's with the quicker settings, over form A, which is the lowest with the final ones. These hops can be repeated without end, and each round advances the guest by 2.73 Å along [1 0 0] on average.", "forms": {"A": {"energy, eV": 0.0, "form": "The guest is on a site of V, 0.45 Å from its centre. An atom of V (2.2 Å from the guest) lies off the sites, 1.7 Å from an atom of N."}, "B": {"energy, eV": 0.4, "form": "The guest is on a site of V, 0.63 Å from its centre. An atom of V (2.1 Å from the guest) lies off the sites, 2.02 Å from an atom of V."}, "C": {"energy, eV": 0.83, "form": "The guest lies off the sites, 1.28 Å from the nearest."}, "D": {"energy, eV": 1.05, "form": "The guest is on a site of V, 0.05 Å from its centre. Empty or shared site: V (2.7 Å from the guest). An atom of V (2.6 Å from the guest) lies off the sites, 1.79 Å from an atom of V. An atom of V (2.7 Å from the guest) lies off the sites, 1.79 Å from an atom of V."}}, "hops": [{"from": "A", "to": "B", "in which": "an atom of V moves 1.12 Å", "top, eV": 0.99}, {"from": "B", "to": "C", "in which": "the guest moves 0.94 Å and an atom of V moves 0.83 Å", "top, eV": 0.96}, {"from": "C", "to": "B", "in which": "the guest moves 0.94 Å and an atom of V moves 0.83 Å", "top, eV": 0.96}, {"from": "B", "to": "A", "in which": "an atom of V moves 1.12 Å", "top, eV": 0.99}, {"from": "A", "to": "D", "in which": "an atom of V moves 1.27 Å", "top, eV": 1.1}, {"from": "D", "to": "A", "in which": "an atom of V moves 1.65 Å and an atom of V moves 1.02 Å", "top, eV": 1.1}]}, "run_times": ["r²SCAN relaxation of the perfect supercell, in our DFT code (128 atoms): 50 s on 16 vCPUs (AMD EPYC).", "r²SCAN single points at the full cutoff, on the fine mesh with a search for lower electronic states, and on the coarse mesh, in our DFT code (128 atoms): 379 s on 32 vCPUs (AMD EPYC).", "single points in PBEsol, RPBE, optB86b-vdW, in our DFT code (128 atoms): 97 s on 8 vCPUs (AMD EPYC).", "relaxations of a reference crystal or molecule in each functional, in our DFT code, 8 runs (1 to 2 atoms): 8 to 26 s each on 8 vCPUs (AMD EPYC, Intel Xeon).", "a search for forms and paths with the learned potential PET-OMat-S 1.0, which only proposes structures (129 atoms): 3,252 s on 8 vCPUs (Intel Xeon).", "a stretch of the search for the lowest path, which is many r²SCAN relaxations and elastic bands, in our DFT code (129 atoms): 620 s on one H100.", "r²SCAN single points at the full cutoff, on the fine mesh with a search for lower electronic states, and on the coarse mesh, in our DFT code, 6 runs (129 atoms): 38 to 67 s each on one H100.", "single points in PBEsol, RPBE, optB86b-vdW, in our DFT code (129 atoms): 48 s on one H100."]}